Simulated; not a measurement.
{"property": "how strain changes a point defect's energies", "host": "quartz-type GeO2", "formula": "GeO2", "defect": "Al on a site of Ge paired with P on a site of Ge", "symbol": "Al_Ge–P_Ge", "method": "Plane-wave PAW DFT, in a supercell of 126 sites with one k-point away from Γ, Gaussian smearing of 0.01 eV and no symmetry, at 0 K and without vibrations, dispersion or spin–orbit coupling. Each charge starts from its own lowest site, structure and spin, which a search of many sites, rebonded shapes and random moves had found in r²SCAN and HSE06, without strain and with an older build. HSE06 relaxed the atoms to 0.005 eV/Å without strain, and to 0.01 at each strain of the series. DD-r²SCAN and r²SCAN each moved the atoms again, without strain. Each method has its own lattice and elastic constants, and its cutoff's middle is 510 eV in HSE06, 570 eV in DD-r²SCAN and 570 eV in r²SCAN. DD-r²SCAN is a dielectric-dependent global hybrid on r²SCAN, whose 33.9% of exact exchange is the inverse of r²SCAN's optical permittivity. Each relaxed cell was searched for lower electronic states, with an open shell's net spin held. A strained one starts from the unstrained structure and magnetic order, so another form may come lower under strain. Dipoles come from the stress less the perfect supercell's, averaged over the defect's own symmetry. Charged formation energies have Kumagai and Oba's correction, with r²SCAN's static permittivity and its slope in the strain. Their dipoles take the band edge's own slope, in place of the program's estimated offset.", "known_error": "Against measurements, and as a share of their mean size, HSE06 missed the volumes of 12 dopants in Si, Ge, GaAs and diamond by 20% on average, the pressure shifts of 16 levels in Si, Ge, GaAs and InP by 19%, and the traceless dipoles of 6 defects in Si and diamond by 26%, with every clear sign right. Most of those levels' shifts are largely the band's own. No other host was checked, and so no oxide or nitride.", "definitions": "Strain and stress are positive in tension. The conventional cell's a lies along x and its b in the plane of x and y, and tensors are listed as xx, yy, zz, yz, xz and xy. The elastic dipole is minus the formation energy's slope in the strain, with the atoms' chemical potentials fixed. The relaxation volume is that energy's slope in the pressure, where 1 Å³ is 6.24 meV/GPa. It's the crystal's change of volume at a fixed number of sites. An atom's listed neighbours are only its nearest, and may leave out bonds that are over about a tenth longer. A charged defect's values depend on where its electrons go, and have the Fermi level tied to the valence band's top unless they name the conduction band. Where a strain splits either edge, dipoles and slopes take its mean, while the series takes the highest valence state and the lowest conduction one. Under biaxial strain the crystal is a film on the named plane with a free face, and under uniaxial stress a bar along the named direction with free sides, both by linear elasticity. Slopes are for the printed orientation under each equivalent plane or direction. The series takes at each sign the one that lowers the energy most, as if the defect could turn. Each charge is oriented and turned by itself, so the difference of two charges' printed slopes needn't be a level's. The values hold only for the printed form and its copies under the host's symmetry. Any form on an unlike site or along an unlike bond wasn't strained, though it can lie close in energy and have slopes of the other sign.", "notes": ["All the methods share a supercell and k-point that needn't have the host's symmetry. Where an unpaired electron has nearly equal orbitals to choose from, that can pick one or turn the dipole."], "host_crystal": {"space_group": "P3_121", "a_b_c_Å": {"HSE06": [5.066, 5.066, 5.698], "DD-r²SCAN": [4.996, 4.996, 5.633], "r²SCAN": [4.987, 4.987, 5.675]}, "volume_per_atom_Å3": {"HSE06": 14.07, "DD-r²SCAN": 13.53, "r²SCAN": 13.58}, "bulk_modulus_GPa": {"HSE06": 37, "DD-r²SCAN": 39, "r²SCAN": 40}, "elastic_constants_in_HSE06_GPa": {"C11": 62, "C12": 19, "C13": 22, "C14": -3, "C24": 3, "C33": 99, "C44": 37, "C56": -3, "C66": 22}, "band_gap_eV": {"HSE06": 5.51, "DD-r²SCAN": 7.84, "r²SCAN": 4.22}, "gap_under_pressure_meV_per_GPa": {"HSE06": 56.0, "DD-r²SCAN": 51.3, "r²SCAN": 41.7}, "dipole_to_add_per_unit_charge_for_the_conduction_band_in_HSE06_eV": [2.2, 2.2, 1.5, 0.0, 0.0, 0.0]}, "states": [{"charge": 1, "net_spin_μB": 1, "structure_in_HSE06": {"point_group_within_0.04_Å": "1", "in_words": "One Al has 4 O at 1.70 to 1.86 Å, and lies 0.22 Å from a site of Ge, which in the perfect crystal has 4 neighbours at a mean 1.74 Å. One P has 4 O at 1.51 to 1.54 Å, and lies on a site of Ge, which in the perfect crystal has 4 neighbours at a mean 1.74 Å. The largest moments, in μB, are 0.77 on O.", "nearest_atoms_Å": ["Al -1.25 -0.25 -0.89", "P 1.25 0.20 0.89", "O 0.38 -0.32 -0.23", "O 2.68 0.43 0.35", "O 0.75 1.56 1.42", "O 1.26 -0.77 2.08", "O -1.74 -1.64 -1.74", "O -2.22 0.53 0.28", "O -1.30 1.02 -2.24"]}, "Bader_charges_and_volumes_in_HSE06": "Al +2.59 e and 3.6 Å³; P +3.93 e and 2.7 Å³; the perfect host's Ge +2.60 e and 7.5 Å³; the perfect host's O -1.30 e and 17.3 Å³", "elastic_dipole_eV": {"HSE06": [-1.7, -1.8, -1.7, 0.9, 1.6, 1.0], "DD-r²SCAN": [-1.6, -1.9, -1.4, 0.9, 1.5, 1.2], "r²SCAN": [-1.4, -1.5, -1.9, 0.7, 1.3, 1.1]}, "relaxation_volume_Å3": {"HSE06": -7.7, "DD-r²SCAN": -6.9, "r²SCAN": -6.1}, "relaxation_volume_with_the_Fermi_level_at_the_conduction_band_Å3": {"HSE06": 1.3, "DD-r²SCAN": 1.3, "r²SCAN": 0.6}, "slopes_of_the_formation_energy": {"meV_per_%_of_biaxial_strain": {"(0 0 1)": {"HSE06": 28, "DD-r²SCAN": 29, "r²SCAN": 20}}, "meV_per_%_of_strain_under_uniaxial_stress": {"[1 0 0]": {"HSE06": 9, "DD-r²SCAN": 7, "r²SCAN": 6}, "[1 1 0]": {"HSE06": -1, "DD-r²SCAN": -3, "r²SCAN": -5}, "[0 1 0]": {"HSE06": 23, "DD-r²SCAN": 27, "r²SCAN": 19}}}}, {"charge": 0, "net_spin_μB": 0, "structure_in_HSE06": {"point_group_within_0.1_Å": "1", "in_words": "One P has 4 O at 1.50 to 1.55 Å, and lies on a site of Ge, which in the perfect crystal has 4 neighbours at a mean 1.74 Å. One Al has 4 O at 1.72 to 1.82 Å, and lies on a site of Ge, which in the perfect crystal has 4 neighbours at a mean 1.74 Å. The host's other largest moves are O by 0.31 Å.", "nearest_atoms_Å": ["P -1.25 -0.20 -0.94", "Al 1.25 0.15 0.94", "O 0.13 -0.38 -0.39", "O -1.79 -1.54 -1.48", "O -2.17 0.33 0.18", "O -1.29 0.80 -2.13", "O 2.83 0.33 0.29", "O 0.64 1.67 1.50", "O 1.17 -1.02 2.23"]}, "Bader_charges_and_volumes_in_HSE06": "P +3.92 e and 2.7 Å³; Al +2.59 e and 3.5 Å³", "elastic_dipole_eV": {"HSE06": [-1.0, -0.8, -2.4, 0.5, 0.4, -1.5], "DD-r²SCAN": [-1.0, -0.8, -2.5, 0.5, 0.5, -1.5], "r²SCAN": [-0.8, -0.8, -2.6, 0.4, 0.3, -1.4]}, "relaxation_volume_Å3": {"HSE06": -5.1, "DD-r²SCAN": -5.0, "r²SCAN": -4.5}, "slopes_of_the_formation_energy": {"meV_per_%_of_biaxial_strain": {"(0 0 1)": {"HSE06": 7, "DD-r²SCAN": 8, "r²SCAN": 4}}, "meV_per_%_of_strain_under_uniaxial_stress": {"[1 0 0]": {"HSE06": 3, "DD-r²SCAN": 4, "r²SCAN": 2}, "[1 1 0]": {"HSE06": 19, "DD-r²SCAN": 19, "r²SCAN": 18}, "[0 1 0]": {"HSE06": -14, "DD-r²SCAN": -14, "r²SCAN": -15}}}}], "levels": [{"transition": "(+1/0)", "notes": ["These charges' lowest forms are different centres, on unlike sites, along unlike axes or with their parts exchanged. So this level and its shifts hold only if the defect can move from one to the other."], "above_the_valence_band_eV": {"HSE06": 0.83, "DD-r²SCAN": 2.11, "r²SCAN": 0.23}, "growth_of_its_distance_from_the_valence_band_meV_per_GPa": {"HSE06": 16, "DD-r²SCAN": 11, "r²SCAN": 10}, "growth_of_its_distance_from_the_conduction_band_meV_per_GPa": {"HSE06": 40, "DD-r²SCAN": 40, "r²SCAN": 32}}], "agreement_of_the_methods": "Each of the defect's volumes and slopes has 3 methods. Of the 10 that aren't close to zero, they agree on every sign, and their range is a median 24% of the largest size. They agree on the order of the charges' volumes.", "series_in_HSE06": {"hydrostatic_pressure": {"volume_change_%": [-1.5, 0.0, 1.5], "pressure_GPa": [0.57, 0.0, -0.55], "band_gap_eV": [5.543, 5.513, 5.48], "charge_+1": {"change_in_formation_energy_meV": [-26, 0, 25], "the_same_at_the_conduction_band_meV": [4, 0, -8], "mean_distance_from_Al_to_its_4_nearest_O_Å": [1.754, 1.755, 1.757], "mean_distance_from_P_to_its_4_nearest_O_Å": [1.533, 1.533, 1.534]}, "charge_0": {"change_in_formation_energy_meV": [-18, 0, 16], "mean_distance_from_P_to_its_4_nearest_O_Å": [1.534, 1.534, 1.535], "mean_distance_from_Al_to_its_4_nearest_O_Å": [1.751, 1.752, 1.753]}, "(+1/0)_between_different_centres_above_the_valence_band_eV": [0.84, 0.832, 0.824]}, "biaxial_strain_on_(0 0 1)": {"strain_%": [-2.0, -1.0, 0.0, 1.0, 2.0], "stress_GPa": [-1.51, -0.73, 0.0, 0.7, 1.36], "volume_change_per_unit_strain": 1.55, "band_gap_eV": [5.557, 5.546, 5.513, 5.474, 5.432], "rise_of_the_valence_top_beyond_its_mean_slope_meV": [26, 3, 0, 0, 0], "charge_+1": {"change_in_formation_energy_meV": [-33, -25, 0, 26, 51], "the_same_at_the_conduction_band_meV": [11, 8, 0, -13, -30], "mean_distance_from_Al_to_its_4_nearest_O_Å": [1.753, 1.754, 1.755, 1.757, 1.758], "mean_distance_from_P_to_its_4_nearest_O_Å": [1.533, 1.533, 1.533, 1.534, 1.534]}, "charge_0": {"change_in_formation_energy_meV": [-14, -6, 0, 6, 10], "mean_distance_from_P_to_its_4_nearest_O_Å": [1.534, 1.534, 1.534, 1.534, 1.535], "mean_distance_from_Al_to_its_4_nearest_O_Å": [1.751, 1.751, 1.752, 1.752, 1.753]}, "(+1/0)_between_different_centres_above_the_valence_band_eV": [0.851, 0.851, 0.832, 0.811, 0.791]}, "uniaxial_stress_along_[1 0 0]_unless_another_is_named": {"strain_%": [-1.0, 0.0, 1.0], "stress_GPa": [-0.52, 0.0, 0.54], "volume_change_per_unit_strain": 0.58, "band_gap_eV": [5.525, 5.513, 5.498], "charge_+1": {"direction": ["[0 1 0]", null, "[1 1 0]"], "change_in_formation_energy_meV": [-22, 0, -2], "the_same_at_the_conduction_band_meV": [-10, 0, -17], "mean_distance_from_Al_to_its_4_nearest_O_Å": [1.756, 1.755, 1.757], "mean_distance_from_P_to_its_4_nearest_O_Å": [1.533, 1.533, 1.533]}, "charge_0": {"direction": ["[1 1 0]", null, "[0 1 0]"], "change_in_formation_energy_meV": [-18, 0, -15], "mean_distance_from_P_to_its_4_nearest_O_Å": [1.535, 1.534, 1.535], "mean_distance_from_Al_to_its_4_nearest_O_Å": [1.752, 1.752, 1.752]}, "(+1/0)_between_different_centres_above_the_valence_band_eV": [0.837, 0.832, 0.819]}}, "run_times": ["HSE06 relaxation and search for lower states of the perfect supercell, in the DFT code (126 atoms): 28 s on one H200.", "HSE06 relaxation and search for lower states, in the DFT code, 2 runs (126 atoms): 31 to 34 s each on one H100.", "HSE06 relaxations and searches for lower states under strain of the perfect supercell, in the DFT code, 4 runs (126 atoms): 42 to 70 s each on one H200.", "HSE06 relaxations and searches for lower states under strain, in the DFT code, 2 runs (126 atoms): 168 to 212 s each on one H100.", "DD-r²SCAN relaxation and search for lower states of the perfect supercell, in the DFT code (126 atoms): 34 s on one H200.", "DD-r²SCAN relaxation and search for lower states, in the DFT code, 2 runs (126 atoms): 38 to 61 s each on one H100.", "r²SCAN relaxation and search for lower states of the perfect supercell, in the DFT code (126 atoms): 163 s on 8 vCPUs (AMD EPYC).", "r²SCAN relaxation and search for lower states, in the DFT code, 2 runs (126 atoms): 139 to 353 s each on 8 vCPUs (AMD EPYC 9755)."]}